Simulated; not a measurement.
{"property": "local vibrational modes of a defect", "host": "α-quartz SiO₂", "formula": "SiO2", "defect": "Al on a site of Si", "symbol": "Al_Si", "charge": "-1", "space_group_of_the_host": "P3_221", "series": ["Local modes of an atom on a site of Si in α-quartz SiO₂", "Local modes of Al_Si in α-quartz SiO₂, by charge", "Local modes of Al_Si(-1) across hosts"], "method": "Every value is calculated by DFT, and not measured, in the plane-wave PAW program VASP 6.6.1, and is in the meta-GGA r²SCAN unless it's under another method's name. The cell has 72 sites, on the lattice of r²SCAN in our DFT code, with one mean-value k-point, a cutoff of 500 eV and the PAW files Al, O_GW_new and Si. Its charge has a uniform background, and its forces no correction for that. Each run began with a rough one in PBEsol, from neutral atoms, whose mismatch in charge can set off a BRMIX warning there. The form and spin that it starts from were the lowest at this charge in HSE06, in a search of many sites, shapes and spins in our DFT code, on an earlier build, in which this charge is stable for some Fermi levels. That leaves out states whose carrier spreads into the host's bands. Such a search misses a lower form in about 4% of cases. r²SCAN relaxed that start, and moved the light atom (Al#1) by ±0.02 Å along three axes. The other force constants began as the perfect supercell's in r²SCAN, with guessed springs for new bonds. Those that a local mode needs were then calculated, by further moves along it, until at least 95% of it lay along calculated moves. That analysis is by our own code. To compare methods, the screened hybrid HSE06 and the GGAs PBEsol and RPBE were each set to relax the defect in that cell, and to move one light atom there along its stiffest axis. All keep that one lattice. Each method's own would change its values. There is no dispersion term, spin–orbit coupling, temperature or zero-point expansion of the lattice.", "lab_check": "For modes of heavier atoms, r²SCAN passed a check against 45 measured lines in semiconductors, with none in an oxide. It found no mode for one. Its harmonic values of the rest were 2.0% off on average and 9% at worst, and its changes between defects in one host were 8% off, with the right sign in 269 of the 270 that were over 3%. HSE06 was about 2% off, and PBEsol and RPBE 3 to 4% too low. Over both H and heavier atoms, 45 isotope shifts were 4.6% off. Most of the measured lines were read in abstracts, reviews and tables, and no mode in a gap of the host's bands was among them.", "known_error": "In 95 defects in oxides, nitrides and other crystals with wide gaps, a cell of about twice this size changed local modes by 0.5% on average and 2.6% at most, but for one that relaxed otherwise. A 2×2×2 k-mesh changed those of about 120 defects by 0.2% on average and 3% at most. Harder PAW files at 950 eV changed 115 defects' modes by 0.5% on average and 7% at most. Moving every atom changed three defects' by at most 0.2%. A mode near a band's edge can count as local in one cell and not in another, and one can be missed if it's weakly localised, above all in a gap, or if it lies mostly on a displaced neighbour. Under 1,000 cm⁻¹ HSE06's values, which come from its forces, are now and then rough. ", "definitions": "A local mode here lies outside the perfect crystal's phonon bands (over 1% above their top, or in a gap and 2.5% clear of them), and has at least 30% of its kinetic energy on the light atoms and their neighbours. The defect's other atoms may have modes of their own, which are given apart, and only where they were calculated and lie over 2% above the bands. The point group is that of the atoms within about 3 Å of the defect, to 0.05 Å. Modes that it makes degenerate are given as one, at their mean, since the cell's shape and its k-points can split them, and can lower the point group too. Wavenumbers are harmonic unless they're called anharmonic, and are for each element's commonest isotope. Whether a mode shows in infrared absorption or Raman scattering isn't calculated. A light atom's force constants and own wavenumbers are with every other atom held, along its three principal axes, and aren't lines of a spectrum. Its quartiles are those of the wavenumbers among which its kinetic energy along that axis is shared once all atoms move. Inside the host's bands these are rough, since they rest mostly on the perfect crystal's force constants, and are no sharp lines. A small v is a vacancy.", "structure_in_r²SCAN": {"shape": "One Al lies on a 4-fold site of Si, with 4 O at 1.73 to 1.74 Å.", "point_group": "C2", "atoms_Å": {"Al#1": "0.000 0.000 0.000", "O#2": "-0.617 1.489 -0.629", "O#3": "1.600 0.225 0.620", "O#4": "0.010 -1.167 -1.282", "O#5": "-1.002 -0.570 1.299"}, "largest_force_left_eV/Å": 0.008}, "electrons_in_r²SCAN": {"net_spin_μB": 0, "least_gap_within_one_spin_at_the_k_point_eV": 6.54, "energies_of_other_net_spins_above_it_unrelaxed_eV": {"2 μB": 6.84}}, "top_of_the_host's_phonon_bands_in_r²SCAN": "1226 cm⁻¹, from the force constants of a perfect cell of 144 sites. Those lack the long-range field of the longest longitudinal optical waves, which may lie higher, or in a gap. Without that field a gap among the optical bands can also close, and a mode in it then isn't listed.", "local_modes": "In r²SCAN none was found about Al#1, whose motion is shared among the host's own modes, or only weakly localised.", "light_atoms_in_r²SCAN": [{"atom": "Al#1", "neighbours_Å": {"O#2": 1.73, "O#3": 1.731, "O#4": 1.734, "O#5": 1.736}, "principal_axes": [{"axis": "-0.73 0.40 -0.55", "force_constant_eV/Å²": 33.5, "own_wavenumber_cm⁻¹": 581, "quartiles_cm⁻¹": [290, 590, 710]}, {"axis": "-0.46 0.31 0.83", "force_constant_eV/Å²": 31.0, "own_wavenumber_cm⁻¹": 559, "quartiles_cm⁻¹": [280, 540, 710]}, {"axis": "0.51 0.86 -0.04", "force_constant_eV/Å²": 29.5, "own_wavenumber_cm⁻¹": 546, "quartiles_cm⁻¹": [210, 540, 700]}]}], "own_wavenumber_of_Al#1_along_its_stiffest_axis": {"by_method_cm⁻¹": {"r²SCAN": 581, "HSE06": 581, "PBEsol": 565, "RPBE": 559}, "methods'_range_as_%_of_their_mean": 3.9}, "bonds_by_method_Å": {"mean from Al#1 to O#2, O#3, O#4 and O#5": {"r²SCAN": 1.733, "HSE06": 1.73, "PBEsol": 1.74, "RPBE": 1.746}}, "host_crystal": {"primitive_cell_Å": ["4.9192 0.0000 0.0000", "-2.4596 4.2602 0.0000", "0.0000 0.0000 5.4160"], "supercell_matrices": {"72 sites": [[-1, -2, -1], [1, 2, -1], [2, 0, -1]]}}, "run_times": ["r²SCAN relaxation, force constants and local modes, in VASP, in the small cell (72 atoms): 1,612 s on 16 vCPUs (AMD EPYC).", "HSE06 relaxation and displacements, in VASP, in the small cell (72 atoms): 1,151 s on 16 vCPUs (AMD EPYC).", "PBEsol relaxation and displacements, in VASP, in the small cell (72 atoms): 132 s on 16 vCPUs (Intel Xeon).", "RPBE relaxation and displacements, in VASP, in the small cell (72 atoms): 170 s on 16 vCPUs (Intel Xeon).", "r²SCAN single point at another spin, in VASP, in the small cell (72 atoms): 128 s on 16 vCPUs (Intel Xeon)."]}